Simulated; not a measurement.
{"property": "cleavage with guests", "host": "Co", "host_structure": "hcp", "plane": "(0 0 0 1)", "guest": "Sc on Co sites", "coverage": "4.78 per nm², which is 1 in 4 of the plane's own cells", "series": ["The cleavage of hcp Co on (0 0 0 1), with guests on Co sites, 1 in 4 cells", "The cleavage of hcp Co on (0 0 0 1), with Sc on Co sites"], "definition": "The guests lie in an ordered sheet at the cut. The work of separation is the energy to part the crystal at a cut, per unit area, and so is the sum of the two new faces' energies. The rigid one moves the two sides apart with no atom relaxed, and the traction is its slope with the opening. The relaxed work's change for each guest is the guest's energy on the new face less that in the crystal, which is the segregation energy in Rice and Wang's theory of embrittlement. A negative one weakens the crystal. The number of guests is fixed, as in a fast fracture, and every cell is neutral. The relaxed work takes them from their lowest form in the crystal to their lowest on a face, and the rigid one parts the crystal as it has relaxed around them. The rigid values are those of one cut. The cut one layer further along, or one that leaves the guests on the other half, can be weaker. Other defects of the same atoms in the crystal, such as an interstitial guest beside a vacancy, weren't searched, and may be lower. The z axis is the plane's normal, so a slab's upper face is (0 0 0 1).", "method": "PBEsol in VASP 6.6.1 (a patched build), on 32 sites that are 15.9 Å thick, in a cell of 4.91 × 4.91 Å at 60°, with about 12.5 Å of vacuum once they're apart. The learned potential PET-OMat ranked the plane's cuts, of which PBEsol's lowest was taken, and searched the clean faces for a reconstruction in this cell. It then relaxed the guest from the faces' outermost Co sites, and from each sort of Co site in the crystal, in 22 relaxations. PBEsol relaxed the lowest forms, and every value and structure here is DFT's. In the crystal the plane's lattice and the cell's lean were held, and its height relaxed on the coarser mesh, so the traction at no opening isn't quite zero. The guest was given no moment of its own in its relaxations. Proposed forms in which a layer peels off, or a whole dense plane of a clean face slides onto other sites, were left out, since in a metastable crystal they begin another phase. The slab's middle, with 8 of its atoms, was held as in the crystal. The rest was relaxed on 36 k-points, and the energy is on 81 k-points, with Methfessel–Paxton smearing of 0.16 eV and, where its faces differ, a dipole correction. A relaxation had that only if the slab has a gap and its two vacuum levels differ by over 1 eV. The closed cell has the same points in the plane, and its cut was opened by lengthening its third vector, with fewer points along that as it opens, which can move the curve's tail by up to 3% of the work. All values are from plane waves to 600 eV and the PAW datasets Co_sv_GW and Sc_sv_GW. Stresses were corrected for the basis's Pulay stress. The runs had collinear spin, from a ferromagnetic start. r²SCAN, RPBE and r²SCAN+rVV10 repeated the key energies, and the traction at PBEsol's peak, as single points on its structures, strained to their own lattices, but for r²SCAN+rVV10, which is on r²SCAN's. The other functionals had the starting moments of PBEsol's magnetic states, and tried no others. Bader's charges are from critic2. Neighbours are listed out to 2.98 Å, or to 1.22 times the nearest one's distance if that is more, and gaps are those on the k-mesh. There is no spin–orbit coupling, zero-point motion or temperature.", "known_errors": "On the cases calculated so far, the main method missed its check against published measurements, most of them taken from abstracts or at second hand: against solutes' measured enthalpies of segregation to elements' surfaces, the sign was right in 63 of 69. The size was off by 85% (0.33 eV) at the median of 30, and typically 1.7 times the measured one, and the order was right in 87% of the pairs whose measurements differ by over 30%. In a few tests, a finer k-mesh, a thicker slab or single points in a second code, our DFT code, moved a guest's change in the relaxed work by about 0.01 eV, or under 1% of its cell's work. A harder search of 9 random cases moved none by over 0.01 eV. Those forms are included, but a face, or a guest on a site, may have a lower one too. The changes in the rigid work and the traction depend far more on the guest's form, and on how it lies to the cut: with N in AlN, two equally low forms give the first as 0.0 and −1.0 eV. r²SCAN overstates ferromagnetic metals' moments, so PBEsol is the main method here.", "change_in_the_relaxed_work_eV_per_guest": {"PBEsol": -1.38, "r2SCAN": -1.35, "RPBE": -1.15, "r2SCAN+rVV10": -1.41}, "agreement_on_that_change": "The methods agree on the sign. They span 0.26 eV, or 20% of their mean size.", "change_in_the_relaxed_work_percent": {"PBEsol": -20.9, "r2SCAN": -23.4, "RPBE": -22.1, "r2SCAN+rVV10": -21.1}, "change_in_the_rigid_work_eV_per_guest": {"PBEsol": -0.51, "r2SCAN": -0.32, "RPBE": -0.37, "r2SCAN+rVV10": -0.37}, "change_in_the_peak_traction_percent": {"PBEsol": -11.6, "r2SCAN": -10.7, "RPBE": -10.9, "r2SCAN+rVV10": -10.5}, "agreement_on_the_traction's_change": "The methods agree on the sign. They span 1.1 percentage points, or 10% of their mean size.", "relaxed_work_of_separation_J_per_m2": {"with_guests": {"PBEsol": 4.01, "r2SCAN": 3.36, "RPBE": 2.96, "r2SCAN+rVV10": 4.0}, "clean": {"PBEsol": 5.07, "r2SCAN": 4.38, "RPBE": 3.8, "r2SCAN+rVV10": 5.07}}, "peak_traction_GPa": {"with_guests": {"PBEsol": 32.1, "r2SCAN": 31.0, "RPBE": 25.8, "r2SCAN+rVV10": 33.0}, "clean": {"PBEsol": 36.3, "r2SCAN": 34.7, "RPBE": 28.9, "r2SCAN+rVV10": 36.9}}, "cut": {"bonds_broken_in_the_cell": "12 Co–Co of 2.44 Å", "outermost_atoms": "4 Co on both faces", "gap_between_its_atomic_planes_ang": 1.98}, "perfect_crystal_PBEsol": {"space_group": "P6_3/mmc (194)", "conventional_cell_to_which_the_indices_refer": {"a_ang": 2.457, "c_ang": 3.969, "gamma": 120.0}, "atoms": [{"element": "Co", "neighbours_ang": "6 Co at 2.439, 6 Co at 2.457", "bader_charge_e": 0.0, "moment_muB": 1.64}]}, "guest_in_the_crystal_PBEsol": {"distance_from_the_cut's_middle_ang": 1.07, "neighbours_ang": "6 Co at 2.457, 6 Co at 2.580", "bader_charge_e": 1.25, "moment_muB": -0.21, "expansion_along_the_normal_ang": 0.22, "starts_on_the_coarser_mesh": [{"start": "one of the search's", "ended": "as the one given"}], "structure": {"cell_ang": [[4.915, 0.0, 0.0], [2.457, 4.256, 0.0], [0.0, 0.0, 16.091]], "atoms_ang": ["Co -1.229 -0.739 1.130", "Co -1.229 0.709 3.063", "Co -1.229 -0.711 5.054", "Co -1.229 0.709 7.040", "Co -1.229 -0.711 9.025", "Co -1.229 0.709 11.017", "Co -1.229 -0.739 12.950", "Co 0.026 1.434 1.130", "Co -0.008 2.842 3.073", "Co 0.002 1.420 5.054", "Co 0.001 2.837 7.040", "Co 0.002 1.420 9.025", "Co -0.008 2.842 11.006", "Co 0.026 1.434 12.950", "Co 0.014 2.829 15.085", "Co 1.229 -0.709 0.957", "Co 1.229 0.700 3.073", "Co 1.229 -0.709 5.066", "Co 1.229 0.711 7.040", "Co 1.229 -0.709 9.013", "Co 1.229 0.700 11.006", "Co 1.229 -0.709 13.122", "Co 1.229 0.725 15.085", "Co 2.431 1.434 1.130", "Co 2.466 2.842 3.073", "Co 2.456 1.420 5.054", "Co 2.456 2.837 7.040", "Co 2.456 1.420 9.025", "Co 2.466 2.842 11.006", "Co 2.431 1.434 12.950", "Co 2.443 2.829 15.085", "Sc -1.229 0.709 15.085"]}}, "guest_on_a_face_PBEsol": {"face": "upper", "height_over_the_host's_outermost_atom_ang": 0.8, "neighbours_ang": "6 Co at 2.585, 3 Co at 3.037", "bader_charge_e": 1.3, "moment_muB": -0.24, "work_function_eV": {"upper_face": 3.36, "lower_face": 5.14}, "moment_muB_per_cell": 47.89, "starts_on_the_coarser_mesh": [{"start": "one of the search's", "ended": "as the one given"}], "structure": {"cell_ang": [[4.915, 0.0, 0.0], [2.457, 4.256, 0.0], [0.0, 0.0, 26.4]], "atoms_ang": ["Co -1.229 -0.709 6.294", "Co -1.229 0.710 8.225", "Co -1.229 -0.708 10.233", "Co -1.229 0.710 12.203", "Co -1.229 -0.709 14.188", "Co -1.229 0.710 16.149", "Co -1.229 -0.689 18.160", "Co -0.001 1.419 6.294", "Co -0.001 2.838 8.222", "Co -0.001 1.419 10.233", "Co -0.001 2.838 12.203", "Co -0.001 1.419 14.188", "Co 0.004 2.835 16.175", "Co -0.018 1.409 18.160", "Co 0.005 2.834 20.052", "Co 1.228 -0.709 6.295", "Co 1.228 0.709 8.222", "Co 1.228 -0.709 10.233", "Co 1.228 0.710 12.203", "Co 1.228 -0.709 14.188", "Co 1.228 0.715 16.175", "Co 1.228 -0.709 18.138", "Co 1.228 0.716 20.052", "Co 2.457 1.419 6.294", "Co 2.457 2.838 8.222", "Co 2.457 1.419 10.233", "Co 2.457 2.838 12.203", "Co 2.457 1.419 14.188", "Co 2.452 2.835 16.175", "Co 2.474 1.409 18.160", "Co 2.451 2.834 20.052", "Sc -1.229 0.710 20.855"]}}, "clean_slab_PBEsol": {"work_function_eV": 5.13, "moment_muB_per_cell": 51.3, "largest_move_from_the_crystal's_sites_ang": 0.04}, "rigid_opening_with_guests_PBEsol": {"columns": ["opening_ang", "energy_J_per_m2", "traction_GPa", "largest_moment_muB"], "rows": ["0 | 0.0 | 0.32 | 1.65", "0.25 | 0.36 | 24.6 | 1.67", "0.45 | 0.936 | 31.4 | 1.72", "0.56 | 1.288 | 32.1 | 1.74", "0.65 | 1.577 | 31.7 | 1.76", "0.9 | 2.329 | 27.9 | 1.78", "1.4 | 3.467 | 17.4 | 1.8", "2.2 | 4.362 | 6.29 | 1.81", "apart | 4.759 | – | 1.8"]}, "rigid_opening_clean_PBEsol": {"columns": ["opening_ang", "energy_J_per_m2", "traction_GPa", "largest_moment_muB"], "rows": ["0 | 0.0 | -0.28 | 1.64", "0.25 | 0.416 | 28.7 | 1.7", "0.45 | 1.076 | 35.7 | 1.74", "0.54 | 1.403 | 36.3 | 1.75", "0.65 | 1.801 | 35.6 | 1.76", "0.9 | 2.638 | 30.7 | 1.77", "1.4 | 3.866 | 18.5 | 1.77", "2.2 | 4.782 | 6.15 | 1.76", "apart | 5.146 | – | 1.75"]}, "run_times": ["PBEsol relaxation of the crystal, in VASP (2 atoms): 621 s on 16 vCPUs (AMD EPYC).", "a search of cuts and their faces on the learned potential PET-OMat (8 atoms): 59 s on 16 vCPUs (Intel Xeon).", "PBEsol relaxation of a slab, in VASP (8 atoms): 302 s on 16 vCPUs (AMD EPYC).", "PBEsol relaxation of a slab, from a shake, in VASP (8 atoms): 1,439 s on 16 vCPUs (AMD EPYC).", "a search of faces in a wider cell on the learned potential PET-OMat (32 atoms): 174 s on 16 vCPUs (AMD EPYC).", "PBEsol relaxation of a slab, in VASP, 2 runs (32 atoms): 1,550 to 3,069 s each on 32 vCPUs (AMD EPYC).", "PBEsol relaxation of a slab, from a shake, in VASP (32 atoms): 11,668 s on 32 vCPUs (AMD EPYC).", "a search of a guest's sites on the learned potential PET-OMat (32 atoms): 58 s on 16 vCPUs (AMD EPYC).", "PBEsol single point of the closed cell, in VASP, 3 runs (32 atoms): 987 to 1,521 s each on 32 vCPUs (AMD EPYC, Intel Xeon).", "PBEsol single point of a slab, in VASP, 4 runs (32 atoms): 1,635 to 3,424 s each on 32 vCPUs (AMD EPYC, Intel Xeon).", "PBEsol single point of a partly opened cut, in VASP, 14 runs (32 atoms): 1,065 to 3,028 s each on 32 vCPUs (AMD EPYC, Intel Xeon).", "r²SCAN relaxation of the crystal, in VASP (2 atoms): 538 s on 16 vCPUs (AMD EPYC).", "r²SCAN single point of the closed cell, in VASP, 2 runs (32 atoms): 1,432 to 3,285 s each on 32 vCPUs (AMD EPYC).", "r²SCAN single point of a slab, in VASP, 4 runs (32 atoms): 1,884 to 4,214 s each on 32 vCPUs (AMD EPYC, Intel Xeon).", "r²SCAN single point of a partly opened cut, in VASP, 2 runs (32 atoms): 2,848 to 2,935 s each on 32 vCPUs (AMD EPYC, Intel Xeon).", "RPBE relaxation of the crystal, in VASP (2 atoms): 219 s on 16 vCPUs (AMD EPYC).", "RPBE single point of the closed cell, in VASP, 2 runs (32 atoms): 1,320 to 1,524 s each on 32 vCPUs (AMD EPYC, Intel Xeon).", "RPBE single point of a slab, in VASP, 4 runs (32 atoms): 1,266 to 3,891 s each on 32 vCPUs (AMD EPYC, Intel Xeon).", "RPBE single point of a partly opened cut, in VASP, 2 runs (32 atoms): 1,412 to 2,571 s each on 32 vCPUs (AMD EPYC, Intel Xeon).", "r²SCAN+rVV10 single point of the closed cell, in VASP, 2 runs (32 atoms): 2,152 to 3,268 s each on 32 vCPUs (AMD EPYC, Intel Xeon).", "r²SCAN+rVV10 single point of a slab, in VASP, 4 runs (32 atoms): 2,270 to 5,675 s each on 32 vCPUs (AMD EPYC, Intel Xeon).", "r²SCAN+rVV10 single point of a partly opened cut, in VASP, 2 runs (32 atoms): 3,358 to 4,270 s each on 32 vCPUs (AMD EPYC).", "PBEsol relaxation of the crystal with its guest, in VASP (32 atoms): 2,127 s on 32 vCPUs (Intel Xeon)."]}